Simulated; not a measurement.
{"material": "amorphous Si₄₄Y₃₄Mg₁₂La₁₀ oxide", "family": "silicate, aluminate and oxynitride glasses", "design": {"Al": 0, "Mg": 12, "Sr": 0, "La": 10, "Y": 34, "Sc": 0, "Ta": 0, "Ti": 0, "nitrogen": 0}, "nominal_atomic_percent": {"Si": 16.54, "Y": 12.78, "Mg": 4.51, "La": 3.76, "O": 62.41}, "method": "One small cell of this glass, which a learned potential quenched from the melt. r²SCAN in the DFT code relaxed the atoms without spin, in a cell whose volume the potential had set, and HSE06 was run on the result. A gap lies between a cell's highest filled and lowest empty levels at Γ, so tail and defect states count. The formation energy is from the elements' crystals and O₂ and N₂ molecules, with no correction. The quench is many orders of magnitude faster than any real melt's, and the glass has no hydrogen or pores, so a deposited film may be denser or lighter. This composition may crystallise or unmix when it is really melted.", "check_against_measurements": "None of these values has been checked against measurements.", "atoms_in_the_cell": {"La": 4, "Mg": 3, "O": 50, "Si": 13, "Y": 10}, "shows_crystalline_order": false, "formation_energy_ev_per_atom": -3.332, "r2scan_gap_ev": 4.449, "hse06_gap_ev": 5.617, "relaxation": {"converged": true, "steps": 7, "energy_change_ev": -0.091, "largest_force_left_ev_per_angstrom": 0.054}, "structure_from_the_learned_potential": {"cubic_cell_side_angstrom": 10.316, "positions_angstrom": {"La": [[3.421, 9.392, 7.488], [7.163, 3.022, 1.972], [4.518, 6.156, 9.185], [4.272, 7.426, 2.107]], "Mg": [[6.025, 4.286, 6.147], [1.766, 10.169, 2.778], [8.058, 6.588, 0.973]], "O": [[1.293, 1.79, 1.825], [10.216, 1.881, 5.778], [7.416, 3.294, 9.979], [5.988, 0.256, 0.823], [5.29, 8.094, 0.106], [7.741, 8.612, 0.815], [1.879, 1.038, 4.332], [7.561, 1.519, 7.584], [9.216, 4.668, 4.566], [4.914, 7.401, 6.751], [6.359, 2.706, 4.979], [6.664, 9.612, 8.753], [3.218, 3.475, 3.773], [9.886, 8.626, 8.468], [7.551, 5.334, 2.549], [4.825, 1.109, 8.232], [5.018, 1.91, 2.571], [1.219, 4.613, 2.28], [3.643, 9.968, 2.059], [0.657, 5.984, 8.656], [2.623, 1.335, 6.666], [0.05, 9.253, 3.705], [8.421, 4.337, 7.801], [10.218, 7.55, 5.971], [9.971, 6.704, 1.271], [9.293, 1.165, 0.465], [8.585, 9.518, 6.283], [5.878, 10.292, 6.239], [1.454, 4.403, 5.363], [8.819, 1.939, 3.17], [8.614, 7.258, 3.983], [2.144, 6.96, 1.415], [0.897, 9.878, 6.581], [5.104, 7.92, 4.186], [3.997, 3.74, 6.189], [1.228, 1.27, 9.395], [5.801, 4.442, 8.103], [2.843, 7.911, 8.988], [0.86, 6.744, 3.683], [0.734, 9.719, 1.059], [3.802, 1.84, 0.351], [10.211, 3.891, 10.264], [6.912, 5.845, 5.226], [2.887, 8.442, 5.479], [7.406, 9.938, 3.872], [4.553, 5.298, 1.144], [0.858, 3.543, 7.917], [2.577, 4.351, 9.68], [3.605, 5.932, 4.761], [7.151, 5.949, 9.699]], "Si": [[4.542, 0.842, 1.412], [8.032, 5.655, 4.074], [0.97, 4.511, 9.265], [0.628, 0.985, 0.555], [7.225, 4.536, 8.921], [6.458, 9.205, 0.003], [10.159, 7.793, 4.316], [0.912, 6.177, 2.147], [4.072, 7.383, 5.345], [3.025, 4.437, 5.079], [6.271, 0.558, 7.752], [9.919, 8.931, 6.928], [1.256, 0.977, 5.831]], "Y": [[0.882, 7.853, 9.952], [8.775, 10.038, 2.237], [4.404, 1.817, 4.812], [0.451, 3.015, 3.676], [9.27, 2.38, 8.858], [10.16, 5.137, 6.637], [6.891, 8.385, 5.346], [3.157, 3.672, 1.545], [3.039, 2.405, 8.551], [7.995, 1.247, 5.257]]}}, "structure_relaxed_by_dft": {"cubic_cell_side_angstrom": 10.316, "positions_angstrom": {"La": [[3.388, 9.366, 7.459], [7.173, 3.055, 1.969], [4.521, 6.143, 9.19], [4.254, 7.447, 2.099]], "Mg": [[6.037, 4.285, 6.169], [1.767, 10.203, 2.777], [8.045, 6.583, 0.965]], "O": [[1.299, 1.792, 1.815], [10.186, 1.899, 5.81], [7.43, 3.286, 9.987], [5.981, 0.244, 0.823], [5.297, 8.077, 0.115], [7.745, 8.617, 0.807], [1.796, 1.084, 4.318], [7.539, 1.518, 7.586], [9.211, 4.658, 4.565], [4.828, 7.389, 6.755], [6.361, 2.723, 4.972], [6.629, 9.602, 8.75], [3.262, 3.481, 3.781], [9.918, 8.642, 8.457], [7.529, 5.361, 2.58], [4.814, 1.121, 8.216], [5.033, 1.929, 2.557], [1.217, 4.601, 2.284], [3.647, 9.992, 2.073], [0.66, 5.962, 8.678], [2.627, 1.371, 6.631], [0.045, 9.249, 3.696], [8.428, 4.334, 7.809], [10.268, 7.552, 5.978], [9.955, 6.678, 1.278], [9.306, 1.166, 0.468], [8.604, 9.507, 6.269], [5.871, 10.292, 6.235], [1.458, 4.369, 5.363], [8.806, 1.929, 3.172], [8.612, 7.277, 4.007], [2.132, 6.937, 1.416], [0.908, 9.905, 6.577], [5.155, 7.835, 4.166], [4.009, 3.763, 6.193], [1.239, 1.268, 9.393], [5.804, 4.426, 8.124], [2.827, 7.905, 8.998], [0.85, 6.726, 3.688], [0.746, 9.726, 1.063], [3.803, 1.84, 0.344], [10.209, 3.862, 10.258], [6.941, 5.845, 5.273], [2.932, 8.506, 5.343], [7.379, 9.944, 3.864], [4.553, 5.299, 1.16], [0.878, 3.533, 7.922], [2.572, 4.335, 9.7], [3.551, 5.944, 4.752], [7.139, 5.929, 9.706]], "Si": [[4.547, 0.852, 1.409], [8.038, 5.67, 4.101], [0.969, 4.488, 9.275], [0.634, 0.981, 0.552], [7.231, 4.521, 8.926], [6.452, 9.195, 0.001], [10.166, 7.791, 4.325], [0.903, 6.169, 2.152], [4.072, 7.386, 5.307], [3.026, 4.435, 5.08], [6.254, 0.559, 7.75], [9.944, 8.935, 6.92], [1.238, 1.018, 5.838]], "Y": [[0.884, 7.846, 9.966], [8.778, 10.03, 2.242], [4.433, 1.832, 4.819], [0.443, 2.997, 3.663], [9.289, 2.368, 8.861], [10.184, 5.116, 6.655], [6.893, 8.402, 5.343], [3.167, 3.67, 1.545], [3.047, 2.412, 8.538], [7.997, 1.247, 5.268]]}}, "run_times": ["a learned potential's quench at 7 K/ps in LAMMPS, 4 melts to a run, 4 runs (399 atoms): 2,665 to 2,715 s each on 4 vCPUs (Intel Xeon).", "a learned potential's quench of 6 small cells in LAMMPS (82 atoms): 289 s on 4 vCPUs (AMD EPYC).", "r²SCAN relaxation, 6 runs (77 to 83 atoms): 35 to 70 s each on 16 vCPUs (Intel Xeon).", "r²SCAN single point, 6 runs (77 to 83 atoms): 8 to 15 s each on 16 vCPUs (AMD EPYC, Intel Xeon).", "HSE06 single point, 6 runs (77 to 83 atoms): 12 to 53 s each on 16 vCPUs (AMD EPYC, Intel Xeon)."]}